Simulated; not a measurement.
{"property": "local vibrational modes of a defect", "host": "monoclinic ZrO₂", "formula": "ZrO2", "defect": "Cl on a site of O paired with an interstitial H", "symbol": "Cl_O–H_i", "charge": "0", "space_group_of_the_host": "P2_1/c", "series": ["Local modes of an interstitial H paired with another defect, in monoclinic ZrO₂", "Local modes of Cl_O–H_i in monoclinic ZrO₂, by charge", "Local modes of Cl_O–H_i(0) across hosts"], "method": "Every value is calculated by DFT, and not measured, in the plane-wave PAW program VASP 6.6.1, and is in the meta-GGA r²SCAN unless it's under another method's name. The cell has 144 sites, on the lattice of r²SCAN in our DFT code, with one mean-value k-point, a cutoff of 500 eV and the PAW files Cl_GW, H_GW, O_GW_new and Zr_sv_GW. Each run began with a rough one in PBEsol. The form and spin that it starts from were the lowest at this charge in HSE06, in a search of many sites, shapes and spins in our DFT code, on an earlier build, in which this charge is stable for some Fermi levels. That leaves out states whose carrier spreads into the host's bands. Such a search misses a lower form in about 4% of cases. r²SCAN relaxed that start, and moved the light atom (H#1) by ±0.02 Å along three axes. The other force constants began as the perfect supercell's in r²SCAN, with guessed springs for new bonds. Those that a local mode needs were then calculated, by further moves along it, until at least 95% of it lay along calculated moves. That analysis is by our own code. To compare methods, r²SCAN, the screened hybrid HSE06 and the GGAs PBEsol and RPBE were each set to relax the defect in a cell of 72 sites with one k-point, and to move it there along the highest of those modes, up to three (only the highest of a degenerate set), allowing for a small change in their shape. All keep that one lattice. Each method's own would change its values. There is no dispersion term, spin–orbit coupling, temperature or zero-point expansion of the lattice.", "lab_check": "For modes of H, r²SCAN passed a check against 43 measured lines, mostly stretches, in Si, Ge, III–V and II–VI compounds and oxides. Taking the anharmonic fundamental where one is given, it was 3.3% off on average and 12% at worst, and its changes between defects in one host were 15% off, with the right sign in all 61 that were over 3%. Ten of those stretches have only a harmonic value, which was 5% too high on average. With the same anharmonic shifts, HSE06 was about 4% off (mostly too high), PBEsol 6% (mostly too low) and RPBE 3%. Over both H and heavier atoms, 45 isotope shifts were 4.6% off. Most of the measured lines were read in abstracts, reviews and tables, and no mode in a gap of the host's bands was among them.", "known_error": "Most defects' modes in such crystals differ by under 3% between this cell and a smaller one. But among those for which the smaller was given up, as here, they differed by up to 15%, and no cell larger than this one was tried. Harder PAW files at 950 eV changed 115 defects' modes by 0.5% on average and 7% at most. Moving every atom changed three defects' by at most 0.2%. A mode near a band's edge can count as local in one cell and not in another, and one can be missed if it's weakly localised, above all in a gap, or if it lies mostly on a displaced neighbour. Under 1,000 cm⁻¹ HSE06's values, which come from its forces, are now and then rough. ", "definitions": "A local mode here lies outside the perfect crystal's phonon bands (over 1% above their top, or in a gap and 2.5% clear of them), and has at least 30% of its kinetic energy on the light atoms and their neighbours. The defect's other atoms may have modes of their own, which are given apart, and only where they were calculated and lie over 2% above the bands. The point group is that of the atoms within about 3 Å of the defect, to 0.05 Å. Modes that it makes degenerate are given as one, at their mean, since the cell's shape and its k-points can split them, and can lower the point group too. Wavenumbers are harmonic unless they're called anharmonic, and are for each element's commonest isotope. Whether a mode shows in infrared absorption or Raman scattering isn't calculated. A light atom's force constants and own wavenumbers are with every other atom held, along its three principal axes, and aren't lines of a spectrum. Its quartiles are those of the wavenumbers among which its kinetic energy along that axis is shared once all atoms move. Inside the host's bands these are rough, since they rest mostly on the perfect crystal's force constants, and are no sharp lines. A small v is a vacancy.", "notes": ["In its shape's description a list of an atom's neighbours stops at twelve, so more can lie within its range of lengths.", "A smaller cell, of 72 sites, was tried first and given up. A light atom's bond came out 0.6% off the search's."], "structure_in_r²SCAN": {"shape": "One Cl lies between the sites, with 1 H at 2.42 Å, 4 Zr at 2.44 to 2.82 Å and 7 O at 2.56 to 2.92 Å. One H lies between the sites, with 2 Zr at 1.95 to 2.13 Å and 2 O at 2.21 to 2.32 Å. A 3-fold site of O is empty, 1.05 Å from the Cl and 1.47 Å from the H. Those two atoms are 2.42 Å apart.", "point_group": "C1", "atoms_Å": {"H#1": "0.000 0.000 0.000", "Zr#2": "1.060 0.495 -1.557", "Zr#3": "0.545 -1.761 1.075", "O#4": "-0.781 -0.507 2.003", "O#5": "2.192 -0.745 0.082", "Cl#6": "0.109 -1.750 -1.668"}, "largest_force_left_eV/Å": 0.007}, "electrons_in_r²SCAN": {"net_spin_μB": 0, "least_gap_within_one_spin_at_the_k_point_eV": 3.31, "energies_of_other_net_spins_above_it_unrelaxed_with_72_sites_and_one_k_point_eV": {"2 μB": 3.59}}, "top_of_the_host's_phonon_bands_in_r²SCAN": "806 cm⁻¹, from the force constants of a perfect cell of 144 sites. Those lack the long-range field of the longest longitudinal optical waves, which may lie higher, or in a gap. Without that field a gap among the optical bands can also close, and a mode in it then isn't listed.", "local_modes": [{"r²SCAN_wavenumber_cm⁻¹": 1525, "degeneracy": 1, "lies": "89% above the host's phonon bands", "shares_of_its_kinetic_energy": {"H#1": 0.98}, "moves_for_a_longest_of_1": {"H#1": "0.49 0.11 -0.86"}, "changes_of_bonds_with_those_moves": {"H#1–Zr#2": -0.99, "H#1–Zr#3": 0.4, "H#1–O#4": 1.01, "H#1–O#5": -0.4, "H#1–Cl#6": -0.54}, "isotopes_in_r²SCAN": [{"change": "D in place of H at H#1", "wavenumber_cm⁻¹": 1091, "shift_cm⁻¹": -434.2, "ratio_of_H's_to_D's": 1.398}], "by_method_with_72_sites_and_one_k_point_cm⁻¹": {"r²SCAN": 1506, "HSE06": 1510, "PBEsol": 1458, "RPBE": 1500}, "methods'_range_as_%_of_their_mean": 3.5}, {"r²SCAN_wavenumber_cm⁻¹": 1114, "degeneracy": 1, "lies": "38% above the host's phonon bands", "shares_of_its_kinetic_energy": {"H#1": 0.95}, "moves_for_a_longest_of_1": {"H#1": "-0.53 0.83 -0.18"}, "changes_of_bonds_with_those_moves": {"H#1–Zr#3": 0.91, "H#1–O#4": 0.18, "H#1–O#5": 0.8, "H#1–Cl#6": 0.5}, "isotopes_in_r²SCAN": [{"change": "D in place of H at H#1", "no_value": "It then mixes with other modes, or no longer counts as local."}], "by_method_with_72_sites_and_one_k_point_cm⁻¹": {"r²SCAN": 1124, "HSE06": 1120, "PBEsol": 1088, "RPBE": 1137}, "methods'_range_as_%_of_their_mean": 4.4}, {"r²SCAN_wavenumber_cm⁻¹": 911, "degeneracy": 1, "lies": "13% above the host's phonon bands", "shares_of_its_kinetic_energy": {"H#1": 0.91, "O#5": 0.04}, "moves_for_a_longest_of_1": {"H#1": "0.68 0.56 0.47", "O#5": "-0.04 0.03 0.01"}, "changes_of_bonds_with_those_moves": {"H#1–Zr#2": -0.14, "H#1–O#5": -0.53, "H#1–Cl#6": 0.71}, "isotopes_in_r²SCAN": [{"change": "D in place of H at H#1", "no_value": "It then mixes with other modes, or no longer counts as local."}, {"change": "¹⁸O in place of ¹⁶O at O#5", "wavenumber_cm⁻¹": 909, "shift_cm⁻¹": -1.8}], "by_method_with_72_sites_and_one_k_point_cm⁻¹": {"r²SCAN": 903, "HSE06": 903, "PBEsol": 849, "RPBE": 879}, "methods'_range_as_%_of_their_mean": 6.2}], "light_atoms_in_r²SCAN": [{"atom": "H#1", "neighbours_Å": {"Zr#2": 1.948, "Zr#3": 2.134, "O#4": 2.208, "O#5": 2.317, "Cl#6": 2.42}, "principal_axes": [{"axis": "-0.49 -0.10 0.86", "force_constant_eV/Å²": 8.46, "own_wavenumber_cm⁻¹": 1511, "quartiles_cm⁻¹": [1520, 1520, 1520]}, {"axis": "0.51 -0.84 0.19", "force_constant_eV/Å²": 4.43, "own_wavenumber_cm⁻¹": 1093, "quartiles_cm⁻¹": [1110, 1110, 1110]}, {"axis": "0.71 0.53 0.47", "force_constant_eV/Å²": 2.87, "own_wavenumber_cm⁻¹": 880, "quartiles_cm⁻¹": [910, 910, 910]}], "harmonic_zero_point_energy_saved_by_D_meV": 62}], "bonds_by_method_with_72_sites_and_one_k_point_Å": {"H#1–Zr#2": {"r²SCAN": 1.957, "HSE06": 1.956, "PBEsol": 1.967, "RPBE": 1.956}}, "host_crystal": {"primitive_cell_Å": ["5.1534 0.0000 -0.0098", "0.0000 5.2249 0.0000", "-0.8617 0.0000 5.2606"], "supercell_matrices": {"144 sites": [[-1, -2, -1], [1, -2, 1], [-2, 1, 1]], "72 sites": [[-1, 1, 1], [-1, -1, 1], [1, 0, 2]]}}, "run_times": ["r²SCAN relaxation, force constants and local modes, in VASP, in the small cell (73 atoms): 2,094 s on 16 vCPUs (Intel Xeon).", "r²SCAN relaxation, force constants and local modes, in VASP, in the main cell (145 atoms): 3,993 s on 16 vCPUs (AMD EPYC).", "r²SCAN relaxation and displacements, in VASP, in the small cell (73 atoms): 1,900 s on 16 vCPUs (AMD EPYC).", "HSE06 relaxation and displacements, in VASP, in the small cell (73 atoms): 3,643 s on 32 vCPUs (AMD EPYC).", "PBEsol relaxation and displacements, in VASP, in the small cell (73 atoms): 684 s on 16 vCPUs (AMD EPYC).", "RPBE relaxation and displacements, in VASP, in the small cell (73 atoms): 824 s on 16 vCPUs (AMD EPYC).", "r²SCAN single point at another spin, in VASP, in the small cell (73 atoms): 176 s on 16 vCPUs (AMD EPYC)."]}